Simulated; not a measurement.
{"formula": "RaY2F8", "space_group": "C2/m", "property": "Bader charges", "method": {"name": "r²SCAN, with Bader's analysis of the density", "program": "our DFT code", "known_error": "In our tests on over 100 crystals, our DFT code's and VASP's mean charges of an element differed by 0.01 e in the median, and by about 0.3 e at most, in perchlorates, where our DFT code's match a calculation with all the electrons."}, "notes": ["A Bader charge is not an oxidation state: in a salt it's usually smaller, and in an alloy it also counts how the atoms share the space.", "Our own script averages the atoms' charges, and gives any maximum of the density on a bond between two like atoms of a non-metal or metalloid to those atoms.", "The values leave out spin–orbit coupling.", "The remaining notes are on the crystal's structure and ground state.", "Nearly all the compounds of Ra from which the hull is built are copies of like elements' compounds, so a missing competing phase is likelier than usual.", "The gap of a halide in r²SCAN is typically 25 to 35% too narrow, by our tests."], "structure": {"cell": {"a": 7.016, "b": 10.639, "c": 4.308, "beta": 98.88}, "sites": [["Ra", "2a", 0, 0, 0], ["Y", "4h", 0, 0.3248, 0.5], ["F", "4g", 0, 0.2641, 0], ["F", "4i", 0.3967, 0, 0.2294], ["F", "8j", 0.1869, 0.1422, 0.5582]], "relaxed_in": "r²SCAN", "starting_structure": "a guess, made by putting other elements into another crystal's structure, with its cell estimated from like compounds, by learned potentials and a fit to DFT's volumes"}, "values": {"mean_charges_e": {"Ra": 1.79, "Y": 2.41, "F": -0.83}, "mean_basin_volumes_Å3": {"Ra": 25.8, "Y": 11.7, "F": 13.7}}, "ground_state": {"method": "r²SCAN", "program": "our DFT code", "energy_above_hull_meV_per_atom": 0, "magnetic_order": "none"}, "run_times": {"this_property": ["Our DFT code, r²SCAN single point with Bader charges (11 atoms, 288 k-points): 19 s on 4 vCPUs (AMD EPYC)."]}}